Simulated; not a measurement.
{"reaction": "Ir(EtCp) + CH3CH2I → Ir(C2H5)(EtCp)I", "what": "Oxidative addition in the gas: the metal inserts into the C–I bond of CH3CH2I.", "abbreviations": {"EtCp": "ethylcyclopentadienyl, C7H9"}, "about": "One reaction of two uncharged molecules in the gas. The first is a precursor for atomic layer or chemical vapour deposition, a fragment of one or the product of its earlier exchanges, and the other a co-reactant, etchant, by-product or radical that it may meet. Such reactions run where doses overlap, and are only analogues of those on a surface. The reaction was listed by rule, so the same pair may react faster in another way, and its molecules may never have been made. Each is taken as a monomer, though some, such as BH3 and many of Al's, dimerise. Formulas show which atoms are joined, and no multiple bonds.", "method": {"program": "PySCF 2.15.1, in Gaussian basis sets with density fitting. Elements beyond Kr have scalar-relativistic core potentials, and lighter ones no relativity.", "search": "The learned potential OrbMol-v2 searched each molecule's shapes, conformers and spins. It sought the path from random guesses with the bonds half made, and by drawing the free molecules together, and followed each saddle down on both sides. Isomers of one complex are taken to interconvert freely.", "structures": "The lowest few forms of each molecule and the lowest path's saddles were relaxed in ωB97X-D3(BJ), in def2-TZVP with def2-SVP on C and H. So were that path's intermediates, and the reactants' complex and the deepest one where the potential binds them by over 34 kJ/mol, in one whole spin. That functional also gave the harmonic vibrations (by finite differences), the dipoles, the Mayer bond orders and the Hirshfeld charges, whose free atoms are spherical, spin-restricted Hartree–Fock ones.", "energies": "Single points on those structures in def2-TZVPD, with no counterpoise correction. ωB97M-V is the main method, and each molecule has the spin that is lowest in it. Open shells are unrestricted, and so is a singlet saddle, pair's complex or molecule with a partly filled d shell, where ωB97X-D3(BJ) finds that lower. Those states were tested for stability only in that functional, from which the others start. The d⁰ molecules of Cr, Ru and Os were tested too, unless a doubt says otherwise, but are taken as open shells only where all four functionals prefer that by 8 kJ/mol or more, since exact exchange favours it. Other singlet molecules are restricted and untested. r²SCAN has no exact exchange, and usually puts barriers too low. Spin–orbit coupling is left out, but for the levels of free O, OH and halogen atoms, which are from separate first-order PBE0 runs in our DFT code.", "thermal_terms": "Ideal gases at 1 bar, of rigid rotors with unscaled harmonic vibrations, each in one conformer. The entropy of modes under about 100 cm⁻¹ is damped by Grimme's formula. All the methods share these terms.", "rates": "Transition-state theory from the free reactants over each saddle, with Eckart's tunnelling. That is in series with their meeting, as hard spheres 5 Å across, and with the products' parting, by detailed balance with such a meeting (or for a single product, with its falling apart at kT/h). They're forward rates, in the limit of high pressure, with any complex in a steady state. An error of 10 kJ/mol changes one eightfold at 300 °C. The shared entropies' error can be tenfold too, and isn't in the spread."}, "known_errors": ["Against measurements on small molecules, ωB97M-V missed three of our five marks. Its reaction enthalpies are off by 7 kJ/mol on average (8%) in 27 cases with no transition metal, which passed, and by 20 (24%) in 14 with one, which missed. Its 16 rates of abstraction are off threefold on average, which passed. Its 12 other rates are off twentyfold, and their changes between like cases by 106%, which missed. The worst are its only two of transition metals: Ti(NMe2)4 with NH3 is ten million times too slow, for no known reason, and Fe(CO)4 with H2, which changes spin, 20,000 times too fast. Its 20 activation energies are off by 7 kJ/mol (42%), which missed. In that order CCSD(T), which lacks that Ti case, is off by 6%, 16%, elevenfold, eightfold and 21%. Four more cases have no calculated rate. Nearly all the rates are of silanes and germanes, and none is of Mo, W, Ru, Rh or Ir, nor of an exchange between centres, a silylation, an addition to an oxo or a transfer of O.", "In 47 random cases with a rate, most of them small, a separate search from other random starts gave one over ten times higher in 1 (2%), by 300,000 times, and over ten times lower in 2.", "DFT refines only the potential's lowest saddle for a stage, unless that fails. "], "molecules": {"Ir(EtCp)": {"spin": "triplet", "other_spins_over_it_kJ_mol": {"singlet": {"ωB97M-V": 31.9, "PW6B95-D3(BJ)": 19.2, "PBE0-D3(BJ)": 24.8, "r²SCAN-D4": 25.7}}, "charges_e": ["Ir +0.04"], "dipole_D": 0.47, "symmetry_number": 1}, "CH3CH2I": {"spin": "singlet", "reacting_bonds": ["C–I 2.13 Å, order 1.03"], "charges_e": ["C -0.08"], "dipole_D": 1.91, "symmetry_number": 1}, "Ir(C2H5)(EtCp)I": {"search": "This form is from a further search, which started from a minimum that was met in seeking a path to it. It's 8 kJ/mol under the first search's in ωB97M-V, from which the path was sought.", "spin": "singlet", "reacting_bonds": ["Ir–C 2.06 Å, order 0.88", "Ir–I 2.63 Å, order 0.81"], "charges_e": ["Ir +0.14"], "dipole_D": 5.57, "symmetry_number": 1}}, "the_parted_bond_in_the_product": "C–I 3.29 Å, order 0.00", "reaction_enthalpy_at_298_K_kJ_mol": {"ωB97M-V": -390.8, "PW6B95-D3(BJ)": -391.1, "PBE0-D3(BJ)": -393.9, "r²SCAN-D4": -387.3, "range": "6.6 kJ/mol, 2% of their mean size", "signs": "agree"}, "of_which_zero_point_kJ_mol": 6.3, "reaction_entropy_at_298_K_J_mol_K": -217.1, "ωB97M-V_reaction_free_energy_at_1_bar_kJ_mol": {"100 °C": -309.4, "200 °C": -287.2, "300 °C": -265.1, "400 °C": -243.1}, "paths": [{"whole_spin": "singlet", "tries": 88, "path": "The lowest found. A lower one may exist.", "stages": [{"no_barrier": "On the potential the free reactants can fall together into the product with no barrier. ωB97X-D3(BJ) single points at 17 places on that approach, from +44 to -435 kJ/mol over those molecules in their lowest spins, show none over 4 kJ/mol, though one between two of them wouldn't show, and that functional and basis tend to bind more than ωB97M-V does."}]}, {"whole_spin": "triplet", "tries": 88, "path": "The lowest found. A lower one may exist.", "stages": [{"no_barrier": "On the potential the free reactants can fall together into the product with no barrier. ωB97X-D3(BJ) single points at 20 places on that approach, from -4 to -326 kJ/mol over those molecules in their lowest spins, show none over 4 kJ/mol, though one between two of them wouldn't show, and that functional and basis tend to bind more than ωB97M-V does."}], "lowest_complexes_found": [{"what": "the reactants' complex", "enthalpy_over_the_free_reactants_at_298_K_kJ_mol": {"ωB97M-V": -142.3, "PW6B95-D3(BJ)": -144.1, "PBE0-D3(BJ)": -151.3, "r²SCAN-D4": -149.6, "range": "9.0 kJ/mol, 6% of their mean size", "signs": "agree"}, "entropy_at_298_K_J_mol_K": -171.6, "parting": ["C–I 2.14 Å, order 0.97"], "forming": ["Ir–C 3.72 Å, order 0.03", "Ir–I 2.54 Å, order 0.72"], "charge_on_the_first_reactants_atoms_e": -0.2, "spin_on_them": 1.83}]}], "rates": {"whole_spin": "singlet", "no_saddle": "The methods enter only by the reaction's free energy, so their agreement says nothing of the rate's error.", "°C": [100, 200, 300, 400], "log10_rate_constant_cm3_per_molecule_and_s": {"hard spheres": [-9.7, -9.6, -9.6, -9.5]}, "ωB97M-V_log10_chance_per_collision": [0.0, 0.0, 0.0, 0.0], "ωB97M-V_limited_at_300_°C_by": "the reactants' meeting, so this is only a ceiling, and the need to line up can make the real rate far lower"}, "doubts": ["A single product has to lose its energy in collisions, so at a reactor's low pressure the rate can be far lower, or the product may fall apart in another way.", "An open 5d shell has strong spin–orbit coupling, which is left out, and can move these energies by tens of kJ/mol.", "Only side-on paths were sought, and none by attack on the carbon's back or by radicals.", "Some of these results are doubtful; see the notes after them."], "notes_on_the_results": {"doubts": ["The rate is the singlet path's, which the reactants in their lowest spins can reach only by a change of spin. That crossing wasn't calculated, and can make it far slower."]}, "run_times": ["search over shapes, conformers and spins, with the learned potential OrbMol-v2, 2 runs (8 to 17 atoms): 19 to 143 s each on 4 vCPUs (AMD EPYC).", "ωB97X-D3(BJ) relaxations and vibrations, and single points in four functionals, in PySCF, 3 runs (17 to 25 atoms): 2,548 to 3,787 s each on 16 vCPUs (AMD EPYC, Intel Xeon).", "ωB97X-D3(BJ) relaxations and vibrations, and single points in four functionals, in PySCF (8 atoms): 100 s on 4 vCPUs (AMD EPYC).", "search over shapes, conformers and spins, with the learned potential OrbMol-v2 (25 atoms): 82 s on 16 vCPUs (Intel Xeon).", "search for a reaction's path, with the learned potential OrbMol-v2, 2 runs (25 atoms): 822 to 1,465 s each on 16 vCPUs (AMD EPYC).", "ωB97X-D3(BJ) single points along a path, in PySCF, 2 runs (25 atoms): 2,117 to 4,556 s each on 8 vCPUs (AMD EPYC, Intel Xeon).", "ωB97X-D3(BJ) relaxation of a complex, its vibrations, and single points in four functionals, in PySCF (25 atoms): 4,600 s on 8 vCPUs (AMD EPYC)."]}